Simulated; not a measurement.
{"formula": "Ra3Ta2O8", "space_group": "R-3m", "property": "orbital make-up of the electronic states", "method": {"name": "r²SCAN, with Löwdin's projections of the states", "program": "our DFT code", "known_error": "In our tests on 61 crystals, our DFT code and VASP agreed within 0.05 eV on a centre and 1 point on a share nine times in ten, but another choice of orbitals often changes a share by 10 to 60% of itself, and typically moves a centre by 0.1 eV, or by 0.3 for an early metal's d and 0.7 for a metal's p."}, "notes": ["Our DFT code projects the states on free atoms' orbitals, made orthogonal by Löwdin's method, and our own script averages over energy, so counts and shares are approximate.", "A shell's centre is the mean energy of the middle 80% of its filled states, over all its element's atoms, and its marks are the means around their 10% and 90% points. Its count includes its share of the bonds, so a formally empty shell has one too.", "What a shell has below the lowest energy that is counted, as in the 2s bands of N, O and F, is left out, so its count can be short.", "Energies are from the valence-band top, and states are counted down to −12 eV. A shell may have gaps between its marks, so its centre is a mean and needn't be a level. Weight in a distant band can pull a mark far out, and the centre too.", "The shares of the highest filled and the lowest empty state are means over any states that are degenerate with them. Those within 0.3 eV can differ, since a flatter band nearby can outweigh that state.", "The empty d shell of Ra is projected on for the shares, and not for the counts.", "The d shell of Ra is wide enough to take in part of the neighbours' states, so its weight in the filled states can be too high.", "These states are calculated without spin–orbit coupling, which would split Ta 5d.", "The remaining notes are on the crystal's structure and ground state.", "Nearly all the compounds of Ra from which the hull is built are copies of like elements' compounds, so a missing competing phase is likelier than usual.", "In a wide-gap oxide of Ti, V, Nb, Ta, Mo or W, the gap in r²SCAN is typically 0 to 15% below the measured edge of absorption, by our tests."], "caution": "Some of these results are doubtful; see the notes after them.", "structure": {"cell": {"a": 6.17, "c": 21.941}, "sites": [["Ra", "3a", 0, 0, 0], ["Ra", "6c", 0, 0, 0.2007], ["Ta", "6c", 0, 0, 0.4062], ["O", "6c", 0, 0, 0.3223], ["O", "18h", 0.1637, 0.8363, 0.5656]], "relaxed_in": "r²SCAN", "starting_structure": "a guess, made by putting other elements into another crystal's structure, with its cell estimated from like compounds, by learned potentials and a fit to DFT's volumes"}, "values": {"filled_shells": {"Ta 5d": {"electrons_per_atom": 2.6, "centre_eV": -2.24, "lower_mark_eV": -2.9, "upper_mark_eV": -1.8}, "O 2p": {"electrons_per_atom": 5.1, "centre_eV": -1.24, "lower_mark_eV": -2.5, "upper_mark_eV": -0.2}}, "shares_within_0.3_eV_of_the_valence_band_top_percent": {"O 2p": 95, "Ra 6d": 1, "the rest": 3}, "shares_within_0.3_eV_of_the_conduction_band_bottom_percent": {"Ra 6d": 11, "O 2p": 3, "the rest": 86}, "shares_of_the_highest_filled_state_percent": {"O 2p": 98, "the rest": 2}, "shares_of_the_lowest_empty_state_percent": {"Ra 6d": 11, "O 2p": 1, "the rest": 88}}, "ground_state": {"method": "r²SCAN", "program": "our DFT code", "energy_above_hull_meV_per_atom": 22, "magnetic_order": "none"}, "notes_on_the_results": {"notes": ["The rest of the states lies in shells that aren't named, such as most elements' outer s, or in no orbital, as between the atoms. At the conduction-band bottom it is so large that the named shells are a poor description. Most metals' empty p shells aren't projected on, so their neighbours' counts and shares take in part of that weight."]}, "run_times": {"this_property": ["Our DFT code, r²SCAN single point with density of states, 2 runs (13 atoms, 5×5×5 k-mesh, 11×11×11 k-mesh for the density of states): 32 to 42 s each on 16 vCPUs (Intel Xeon).", "Of these, the runs added for the analysis of the shells (methods run: r²SCAN) used 8.5 vCPU-minutes.", "Of these, the runs added for the analysis of the band edges (methods run: r²SCAN) used 11 vCPU-minutes.", "A calculation may also rest on runs that weren't added for it."]}}